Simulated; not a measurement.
{"title": "Ordered monolayers of R–PO(OH)₂ (R = octadecyl) on bare tetragonal SrTiO₃(001), TiO₂-ended", "method": "Plane-wave PAW DFT in VASP 6.6.1, at 0 K with no vibrations. rev-vdW-DF2 relaxed the structures, and r²SCAN+rVV10, optB88-vdW and BEEF-vdW are single points on those. The three vdW-DFs use VASP's recommended PAW datasets at 500 eV, and r²SCAN+rVV10 harder ones at 600 eV. The single points have real-space projectors, a dipole correction and on a metal a finer mesh of k-points than the relaxations. Smearing is Gaussian, of 0.15 eV on a metal and otherwise 0.03, and energies are extrapolated to none. At each density, rigid molecules with extended chains were packed from random starts, the learned potential PET-MAD-S with D3 relaxed and varied the best of those, and DFT relaxed the lowest few. The free molecule is the lowest of up to four conformers, with its chain extended. A second search on the potential began from the lowest arrangements of the heads and their protons that it had found with ethyl tails.", "known_errors": "This kind of calculation missed our marks against measured monolayers, each of which was compared at its measured density, or else at the one with the lowest energy per molecule. For 33 layers the change of work function was off by 0.5 to 0.6 eV (69 to 87%, by the functional), mostly too negative, which is about as poor as guessing one value. Only 8 of those were measured from a clean face, and there rev-vdW-DF2 was off by 0.4 eV (56%). The tilts of 22 were off by 23° (109%), mostly too large. The thicknesses of 13 were off by 18%, and the densities of 18 by 19%, both mostly too small. The energies are unchecked. A second, harder search of 55 random layers found a packing over 0.1 eV lower for 3 of them, by up to 0.3 eV (16%). It moved their changes of work function, which depend strongly on the packing, by about 0.14 eV (12%) on average, and by up to 1.6 eV. Finer k-points moved 16 layers' energies by at most 0.02 eV (0.3% on average). The layer is a perfect crystal with at most three molecules in its cell, on a flat face. So small a cell can space the heads unevenly, which overstates a layer's crowding. A real layer has disordered chains, domains and pinholes, and may rebuild the face, as thiolates do on Cu, Ag and Au by binding adatoms. The search started from the stated form of the head, with acidic protons free to move, so another form may be lower. No barrier to forming the layer, or to its falling apart, was calculated. The energies leave out the entropy that a gas loses on binding, and any solvent, so they don't by themselves say which density forms. ", "face": {"name": "bare tetragonal SrTiO₃(001), TiO₂-ended", "made": "The slab was cut from the bulk crystal, with 5 planes, of which the lowest 2 are held. Its back is bare and relaxed. It keeps the lattice constants of r²SCAN+rVV10, and was relaxed again in each layer's own cell.", "caveat": "This slab is the plain cut of the crystal's low-temperature form, and leaves out any reconstruction of the real face."}, "molecule": {"formula": "C₁₈H₃₉O₃P", "smiles": "OP(=O)(O)CCCCCCCCCCCCCCCCCC", "R": "octadecyl"}, "equation": "R–PO(OH)₂ → RPO₃H* + H*", "notation": "* marks what is on the face, and a negative energy is downhill from the clean face and the gas. The H* is on one of the face's anions. A tilt is from the face's normal, and the thickness runs from the clean face's highest atom to each molecule's highest, both other than H, and is averaged over the cell's molecules. The change of work function is that of the vacuum level over the face, against that under the slab. It leaves out band bending.", "layers": [{"molecules_per_nm²": 4.95, "area_per_molecule_Å²": 20.2, "molecules_in_the_cell": 3, "k_points": "3×2", "energy_of_the_equation_per_molecule_eV": {"rev-vdW-DF2": -3.84, "r²SCAN+rVV10": -4.15, "optB88-vdW": -4.63, "BEEF-vdW": -2.95}, "energy_per_area_in_rev-vdW-DF2_eV_per_nm²": -19.0, "change_of_work_function_eV": {"rev-vdW-DF2": -0.85, "r²SCAN+rVV10": -0.73, "optB88-vdW": -0.84, "BEEF-vdW": -0.75}, "tilt_of_each_tail_degrees": [30, 30, 31], "thickness_Å": 23.0, "gauche_bonds_within_the_cell's_tails": 0, "each_molecule's_bonds_to_the_face_Å": ["O–Ti 2.05", "O–Ti 1.93, O–Ti 1.96", "O–Ti 2.05"], "packings_relaxed_with_the_potential": 480, "DFT's_other_packings_above_it_eV_per_molecule": [0.03, 0.05]}, {"molecules_per_nm²": 3.3, "area_per_molecule_Å²": 30.3, "molecules_in_the_cell": 1, "k_points": "3×3", "energy_of_the_equation_per_molecule_eV": {"rev-vdW-DF2": -4.57, "r²SCAN+rVV10": -4.92, "optB88-vdW": -5.35, "BEEF-vdW": -3.87}, "energy_per_area_in_rev-vdW-DF2_eV_per_nm²": -15.1, "change_of_work_function_eV": {"rev-vdW-DF2": -0.89, "r²SCAN+rVV10": -0.82, "optB88-vdW": -0.88, "BEEF-vdW": -0.83}, "tilt_of_each_tail_degrees": [55], "thickness_Å": 16.2, "gauche_bonds_within_the_cell's_tails": 0, "each_molecule's_bonds_to_the_face_Å": ["O–Ti 1.99, O–Ti 2.00"], "packings_relaxed_with_the_potential": 236, "DFT's_other_packings_above_it_eV_per_molecule": [0.06, 0.18]}, {"molecules_per_nm²": 2.2, "area_per_molecule_Å²": 45.4, "molecules_in_the_cell": 2, "k_points": "2×2", "energy_of_the_equation_per_molecule_eV": {"rev-vdW-DF2": -4.29, "r²SCAN+rVV10": -4.59, "optB88-vdW": -4.99, "BEEF-vdW": -3.79}, "energy_per_area_in_rev-vdW-DF2_eV_per_nm²": -9.5, "change_of_work_function_eV": {"rev-vdW-DF2": -0.63, "r²SCAN+rVV10": -0.57, "optB88-vdW": -0.63, "BEEF-vdW": -0.59}, "tilt_of_each_tail_degrees": [64, 69], "thickness_Å": 12.6, "gauche_bonds_within_the_cell's_tails": 0, "each_molecule's_bonds_to_the_face_Å": ["O–Ti 1.97, O–Ti 2.00", "O–Ti 1.96, O–Ti 2.01"], "packings_relaxed_with_the_potential": 480, "DFT's_other_packings_above_it_eV_per_molecule": [0.04, 0.14]}], "between_the_densities": {"molecules_per_nm²_with_the_lowest_energy_per_molecule": {"rev-vdW-DF2": 3.3, "r²SCAN+rVV10": 3.3, "optB88-vdW": 3.3, "BEEF-vdW": 3.3}, "one_density_is_within_0.05_eV_of_the_lowest_in_every_method": true, "energy_of_each_added_molecule_eV": {"from 2.20 to 3.30 per nm²": {"rev-vdW-DF2": -5.1, "r²SCAN+rVV10": -5.6, "optB88-vdW": -6.1, "BEEF-vdW": -4.0}, "from 3.30 to 4.95 per nm²": {"rev-vdW-DF2": -2.4, "r²SCAN+rVV10": -2.6, "optB88-vdW": -3.2, "BEEF-vdW": -1.1}}, "note": "An added molecule's energy is a small difference between two layers, which magnifies their errors several times."}, "structure_of_one_layer": {"molecules_per_nm²": 4.95, "cell_Å": [[5.502, 0.0, 0.0], [0.0, 11.005, 0.0], [0.0, 0.0, 54.0]], "atoms_Å": ["Ti 2.75 2.67 1.09 held", "Ti 5.50 10.92 1.09 held", "O 1.37 1.44 1.02 held", "O 4.13 4.18 1.00 held", "O 4.11 1.43 1.01 held", "O 1.38 4.19 1.01 held", "Sr 5.50 2.71 2.84 held", "Sr 2.74 10.96 2.84 held", "O 2.76 2.79 2.94 held", "O 5.49 0.02 2.94 held", "Ti 5.48 10.96 4.91", "Ti 2.76 2.71 4.92", "O 4.20 4.05 4.86", "O 1.30 1.47 4.99", "O 1.46 4.20 4.94", "O 4.04 1.32 4.87", "Sr 2.75 10.97 6.82", "Sr 5.48 2.74 6.87", "O -0.20 0.03 6.91", "O 2.88 2.80 6.95", "Ti 2.59 2.76 8.87", "Ti 5.65 10.92 8.80", "O 1.53 1.25 8.69", "O 3.94 4.43 9.07", "O 4.38 1.72 9.01", "O 1.22 4.05 8.75", "Ti 2.75 8.17 1.09 held", "Ti 5.50 5.42 1.09 held", "O 1.37 6.94 1.02 held", "O 4.13 9.68 1.00 held", "O 4.11 6.93 1.01 held", "O 1.38 9.69 1.01 held", "Sr 5.50 8.21 2.84 held", "Sr 2.74 5.46 2.84 held", "O 2.76 8.29 2.94 held", "O 5.49 5.52 2.94 held", "Ti 5.50 5.44 4.95", "Ti 2.77 8.21 4.95", "O 4.19 9.59 4.83", "O 1.32 6.95 4.97", "O 1.42 9.73 4.94", "O 4.07 6.82 4.89", "Sr 2.80 5.44 6.85", "Sr 5.51 8.21 6.79", "O -0.13 5.41 6.87", "O 2.89 8.40 6.84", "Ti 2.75 8.10 8.84", "Ti 5.60 5.59 8.88", "O 1.47 6.81 8.40", "O 3.81 9.94 9.03", "O 4.23 7.08 8.71", "O 1.19 9.52 8.60", "O 1.02 4.05 12.36", "P 2.53 3.87 11.95", "O 3.16 5.12 11.38", "O 2.56 2.69 10.91", "C 3.27 3.48 13.55", "C 2.48 2.45 14.35", "C 2.96 2.29 15.79", "C 2.05 1.35 16.56", "C 2.44 1.16 18.02", "C 1.52 0.19 18.75", "C 1.87 0.00 20.22", "C 0.97 -1.00 20.93", "C 1.32 -1.16 22.41", "C 0.44 -2.17 23.12", "C 0.79 -2.33 24.60", "C -0.09 -3.35 25.33", "C 0.27 -3.50 26.80", "C -0.61 -4.51 27.54", "C -0.24 -4.66 29.01", "C -1.12 -5.67 29.76", "C -0.75 -5.82 31.24", "C -1.64 -6.82 31.97", "H 2.88 1.22 11.36", "H 4.33 3.21 13.44", "H 3.25 4.45 14.08", "H 1.42 2.76 14.36", "H 2.51 1.47 13.84", "H 4.00 1.92 15.82", "H 2.97 3.28 16.28", "H 1.01 1.73 16.51", "H 2.02 0.36 16.06", "H 3.48 0.79 18.08", "H 2.43 2.14 18.53", "H 0.47 0.55 18.66", "H 1.54 -0.79 18.23", "H 1.82 0.98 20.73", "H 2.93 -0.33 20.30", "H 1.03 -1.98 20.42", "H -0.08 -0.67 20.84", "H 1.25 -0.18 22.91", "H 2.38 -1.47 22.50", "H -0.63 -1.87 23.03", "H 0.51 -3.16 22.62", "H 1.85 -2.63 24.70", "H 0.70 -1.35 25.10", "H -0.01 -4.33 24.82", "H -1.15 -3.05 25.23", "H 0.19 -2.51 27.30", "H 1.33 -3.79 26.90", "H -1.67 -4.21 27.45", "H -0.53 -5.50 27.04", "H 0.82 -4.96 29.10", "H -0.31 -3.67 29.51", "H -1.05 -6.65 29.26", "H -2.18 -5.36 29.68", "H 0.31 -6.13 31.31", "H -0.81 -4.83 31.73", "H -2.69 -6.50 31.96", "H -1.59 -7.82 31.49", "H -1.34 -6.94 33.02", "O 7.68 7.99 10.72", "P 6.48 7.34 11.43", "O 5.93 6.09 10.71", "O 5.27 8.34 11.54", "C 6.96 7.05 13.15", "C 5.88 6.46 14.07", "C 6.42 6.14 15.48", "C 5.52 5.20 16.28", "C 5.99 4.96 17.72", "C 5.12 3.97 18.50", "C 5.53 3.78 19.96", "C 4.66 2.78 20.72", "C 5.03 2.62 22.20", "C 4.15 1.60 22.94", "C 4.50 1.45 24.42", "C 3.62 0.43 25.15", "C 3.97 0.27 26.63", "C 3.09 -0.75 27.36", "C 3.45 -0.91 28.84", "C 2.57 -1.92 29.58", "C 2.94 -2.08 31.06", "C 2.06 -3.09 31.79", "H 5.47 9.28 11.18", "H 7.86 6.42 13.12", "H 7.28 8.05 13.50", "H 5.03 7.16 14.15", "H 5.49 5.54 13.61", "H 7.42 5.66 15.38", "H 6.60 7.08 16.04", "H 4.49 5.62 16.31", "H 5.44 4.24 15.75", "H 7.04 4.60 17.70", "H 6.02 5.92 18.27", "H 4.07 4.30 18.46", "H 5.14 2.98 17.99", "H 5.50 4.76 20.48", "H 6.59 3.46 20.01", "H 4.71 1.79 20.22", "H 3.60 3.09 20.65", "H 4.96 3.60 22.70", "H 6.09 2.31 22.28", "H 3.09 1.91 22.85", "H 4.22 0.62 22.44", "H 5.56 1.15 24.52", "H 4.42 2.43 24.92", "H 3.70 -0.55 24.65", "H 2.56 0.73 25.06", "H 3.88 1.25 27.14", "H 5.03 -0.03 26.73", "H 2.03 -0.45 27.27", "H 3.18 -1.73 26.86", "H 4.51 -1.21 28.93", "H 3.37 0.08 29.34", "H 2.64 -2.90 29.08", "H 1.51 -1.61 29.50", "H 4.00 -2.39 31.13", "H 2.88 -1.10 31.56", "H 1.00 -2.78 31.77", "H 2.11 -4.08 31.31", "H 2.35 -3.20 32.84", "O 5.67 10.76 10.85", "P 4.89 11.63 11.87", "O 3.34 11.35 11.64", "O 5.19 13.09 11.65", "C 5.29 11.06 13.54", "C 4.31 10.07 14.19", "C 4.74 9.73 15.62", "C 3.77 8.80 16.35", "C 4.19 8.55 17.81", "C 3.27 7.59 18.56", "C 3.66 7.40 20.02", "C 2.78 6.40 20.77", "C 3.15 6.24 22.24", "C 2.28 5.23 22.99", "C 2.64 5.07 24.46", "C 1.76 4.06 25.20", "C 2.12 3.90 26.68", "C 1.25 2.88 27.41", "C 1.61 2.73 28.89", "C 0.73 1.71 29.63", "C 1.11 1.54 31.10", "C 0.23 0.53 31.83", "H 5.94 14.27 12.04", "H 6.31 10.63 13.49", "H 5.36 11.97 14.16", "H 3.30 10.51 14.20", "H 4.24 9.15 13.57", "H 5.75 9.27 15.60", "H 4.85 10.66 16.19", "H 2.75 9.23 16.33", "H 3.70 7.83 15.82", "H 5.22 8.16 17.83", "H 4.22 9.52 18.34", "H 2.22 7.96 18.50", "H 3.26 6.61 18.05", "H 3.63 8.38 20.54", "H 4.72 7.06 20.08", "H 2.83 5.42 20.27", "H 1.72 6.72 20.70", "H 3.09 7.22 22.75", "H 4.21 5.93 22.32", "H 1.22 5.53 22.90", "H 2.35 4.24 22.48", "H 3.70 4.77 24.55", "H 2.56 6.05 24.97", "H 1.84 3.07 24.70", "H 0.70 4.36 25.11", "H 2.04 4.88 27.18", "H 3.19 3.60 26.77", "H 0.18 3.18 27.32", "H 1.33 1.90 26.91", "H 2.67 2.43 28.98", "H 1.53 3.71 29.39", "H 0.80 0.73 29.12", "H -0.33 2.02 29.55", "H 2.17 1.23 31.17", "H 1.05 2.52 31.61", "H -0.83 0.85 31.82", "H 0.27 -0.46 31.34", "H 0.53 0.40 32.88", "H 4.80 2.15 9.80", "H 3.38 10.38 9.80", "H 3.58 4.82 9.98"]}, "run_times": ["rev-vdW-DF2 relaxation of a molecule in VASP, with the learned potential PET-MAD-S choosing the steps, 3 runs (61 atoms): 573 to 789 s each on 32 vCPUs (AMD EPYC).", "single points of a molecule in VASP, in rev-vdW-DF2, optB88-vdW, BEEF-vdW (61 atoms): 480 s on 32 vCPUs (AMD EPYC).", "single points of a molecule in VASP, in r²SCAN+rVV10 (61 atoms): 666 s on 32 vCPUs (Intel Xeon).", "search over packings with the learned potential PET-MAD-S and D3, 20 runs (91 to 235 atoms): 959 to 4,244 s each on 32 vCPUs (AMD EPYC, Intel Xeon).", "rev-vdW-DF2 relaxation in VASP, with the learned potential PET-MAD-S choosing the steps, 13 runs (52 to 235 atoms): 395 to 5,609 s each on 32 vCPUs (AMD EPYC, Intel Xeon).", "single points in VASP, in rev-vdW-DF2, optB88-vdW, BEEF-vdW, 5 runs (52 to 235 atoms): 720 to 2,655 s each on 32 vCPUs (AMD EPYC, Intel Xeon).", "single points in VASP, in r²SCAN+rVV10, 6 runs (26 to 235 atoms): 527 to 6,227 s each on 32 vCPUs (AMD EPYC, Intel Xeon).", "single points in VASP, in rev-vdW-DF2, with spin, 3 runs (87 to 235 atoms): 469 to 2,248 s each on 32 vCPUs (AMD EPYC).", "search over packings with the learned potential PET-MAD-S and D3, 10 runs (39 to 87 atoms): 264 to 619 s each on 16 vCPUs (AMD EPYC, Intel Xeon).", "rev-vdW-DF2 relaxation in VASP, with the learned potential PET-MAD-S choosing the steps, 2 runs (26 atoms): 502 to 986 s each on 16 vCPUs (AMD EPYC).", "single points in VASP, in rev-vdW-DF2, optB88-vdW, BEEF-vdW (26 atoms): 754 s on 16 vCPUs (AMD EPYC)."]}